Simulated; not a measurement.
{"material": "Cmcm InPO₄(011) on Pbca HfO₂(010)", "family": "junctions of semiconductors and insulators", "design": {"substrate": "HfO2 Pbca", "film": "InPO4", "fit": 1}, "method": "One abrupt interface between two stoichiometric slabs in vacuum, at 0 K, with the film strained to the substrate. Indices are on the axes of each space group's standard setting. Each crystal was relaxed beforehand in r²SCAN+rVV10 in VASP. The learned potential PET-MAD ranked its faces and endings, and with D3 chose the arrangement, and but for magnetic metals and some other magnets set the film's thinning and inner displacements and each slab's far face, which DFT holds as they are. r²SCAN+rVV10 in our DFT code (PAW, 480 eV, dipole correction) relaxed up to 6 Å on each side of the interface, and the same atoms of each slab alone, for up to three pairs of endings. The values are those of the pair with the highest work of separation less the cost of its two cuts, which is the potential's less what the bare slabs gain in DFT. That pair's bare substrate is then looked up in a table, made once beforehand, of the slabs that this library's calculations relaxed for the same cut of that face. The lowest in the same cell and on the same k-mesh is taken, unless one on another mesh, or in a smaller cell that tiles this one, is clearly lower. Any with more paired anions is passed over. The table's slab is run as it stands, in this cell and on this k-mesh, and here it's 0.12 J/m² lower than the search's own. So the work of separation, the substrate's bare levels and the dipole are that slab's. The bare film is the search's own, and may not be its lowest. The field that carries the joined cell's band edges to the interface is still fitted with the search's own slab. Band edges are those of the unstrained bulk crystals in HSE06, plus any spin–orbit shift, lined up by the atoms' potentials in each slab's middle, and followed to the interface along any field there. The spin–orbit shifts of HfO₂ and InPO₄ are from r²SCAN in VASP.", "check_against_measurements": {"summary": "The valence offsets were compared with published measurements on 103 pairs, whatever face was measured, and the conduction offsets on 40, many of them derived from measured gaps. They were 0.91 and 0.93 eV off (root mean square). Half of the valence offsets were within 0.38 eV, but 19 missed by over 1 eV, and the worst by 3.9 eV. Sorted afterwards, those with a face that is said to be made neutral by a partly filled plane, or with a warning of a field, did no better than predicting no change, and those with a gap of over 6 eV were about 1.2 eV off. The work and the dipole are unchecked. About a fifth of the library was added after this comparison: most of its magnets, ordered alloys and semimetals, every crystal of over 24 atoms, and those with Pr, Nd or a noble gas.", "properties": {"valence offset": {"bar": "missed, with a mean error in a change of 0.92 eV, against a bar of 0.35 and 1.76 for predicting no change", "least_change_taken_as_resolved": "0.95 eV"}, "conduction offset": {"bar": "missed, with a mean error in a change of 0.70 eV, against a bar of 0.35 and 1.42 for predicting no change", "least_change_taken_as_resolved": "0.95 eV"}}}, "warnings": ["Nothing tests how far the two crystals would react in time, or whether this interface could be grown. Other faces, endings or oxygen contents can give very different values."], "caution": "Some of these results are doubtful; see the notes after them.", "substrate": {"formula": "HfO2", "space_group": "Pbca", "lattice_lengths_A": [5.037, 9.968, 5.214], "face": "(010)", "cells_in_the_ending": 1, "outer_planes_before_relaxing": "O₂, Hf₂ at 0.9 Å, O₂ at 1.8 Å, O₂ at 2.3 Å", "on_the_relaxed_bare_face": "each element's outermost atom lies at a depth of 0.0 Å for O and 1.1 Å for Hf", "hse06_gap_eV": 5.99, "r2scan_rvv10_gap_without_spin_orbit_coupling_eV": 4.88, "spin_orbit_coupling_included": true, "bare_ionisation_energy_eV": 9.22, "bare_electron_affinity_eV": 3.23}, "film": {"formula": "InPO4", "space_group": "Cmcm", "lattice_lengths_A": [5.329, 7.944, 6.783], "face": "(011)", "cells_in_the_ending": 1, "outer_planes_before_relaxing": "O₄, P at 0.6 Å, In₂ at 1.1 Å, P at 1.7 Å", "on_the_relaxed_bare_face": "each element's outermost atom lies at a depth of 0.0 Å for O, 0.6 Å for P and 1.1 Å for In", "note": "The lattice lengths are the unstrained crystal's, and the bare levels the strained film's.", "hse06_gap_eV": 4.53, "r2scan_rvv10_gap_without_spin_orbit_coupling_eV": 3.34, "spin_orbit_coupling_included": true, "bare_ionisation_energy_eV": 9.14, "bare_electron_affinity_eV": 4.61}, "fit": "1 cell of InPO₄(011) on 2 of HfO₂(010), with [100] along [001], in 52.5 Å² and 180 atoms; the film is strained by −2.2% and −3.6% in the plane and +2.3% along its normal", "values": {"valence_offset_eV": 0.97, "conduction_offset_eV": -0.49, "work_of_separation_J_per_m2": 1.59, "shortest_distance_across_A": 2.03, "interface_dipole_eV": 0.89, "alignment": "straddling (type I), with the lower conduction edge in InPO₄ and the higher valence edge in InPO₄"}, "standard_errors": {}, "definitions": {"valence_offset_eV": "The film's valence edge less the substrate's.", "conduction_offset_eV": "The film's conduction edge less the substrate's.", "work_of_separation_J_per_m2": "The energy to part the interface into two relaxed slabs, with the film still strained.", "shortest_distance_across_A": "The shortest distance between an atom of the substrate and one of the film.", "interface_dipole_eV": "How far joining raises the film's levels against the substrate's, from where a common vacuum level puts them."}, "search": ["the learned potential PET-MAD, with D3's dispersion, relaxed 32 placings, and has a work of separation of 1.69 J/m² for this one, against its own bare slabs", "HfO₂ ends, before relaxing and in one cell of its face, in O₂, Hf₂ at 0.9 Å, O₂ at 1.8 Å, O₂ at 2.3 Å", "InPO₄ ends, before relaxing and in one cell of its face, in O₄, P at 0.6 Å, In₂ at 1.1 Å, P at 1.7 Å"], "other_endings": [], "bonding": "shortest distance across 2.03 Å (O–Hf, the film's atom first); contacts within 1.17 times their covalent radii and 0.7 Å of both atoms' shortest: O–Hf 5.7 per nm² at 2.03–2.16 Å, In–O 5.7 per nm² at 2.09–2.19 Å", "structure": {"cell_A": [[0.0, 5.214, 0.0], [-10.074, 0.0, 0.0], [0.0, 0.0, 51.84]], "symbols": "O O Hf Hf O O O O Hf Hf O O O O Hf Hf O O O O Hf Hf O O O O Hf Hf O O O O Hf Hf O O O O Hf Hf O O O O Hf Hf O O O O Hf Hf O O O O Hf Hf O O O O Hf Hf O O O O Hf Hf O O O O Hf Hf O O O O Hf Hf O O O O Hf Hf O O O O Hf Hf O O O O O O P In In P O O O O O O O O P In In P O O O O O O O O P In In P O O O O O O O O P In In P O O O O O O O O P In In P O O O O O O O O P In In P O O O O O O O O P In In P O O O O", "substrate_atoms": 96, "positions_from_the_learned_potential_A": [[-0.46, 4.41, 6.77], [-2.98, 3.42, 6.77], [-1.35, 2.94, 7.78], [-3.86, 4.88, 7.78], [-2.55, 1.2, 8.59], [-5.07, 1.41, 8.59], [-2.48, 3.92, 9.2], [-10.04, 3.9, 9.2], [-3.77, 2.38, 10.03], [-1.25, 0.23, 10.03], [-4.4, 0.66, 10.98], [-1.88, 1.95, 10.98], [-1.86, 4.57, 11.79], [-4.38, 3.25, 11.79], [-1.23, 2.79, 12.73], [-3.75, 5.03, 12.73], [-0.01, 1.24, 13.65], [-2.53, 1.36, 13.65], [-5.02, 3.97, 14.12], [-2.51, 3.85, 14.12], [-3.81, 2.42, 15.03], [-1.29, 0.18, 15.03], [-3.18, 0.64, 15.96], [-0.66, 1.96, 15.96], [-0.66, 4.57, 16.78], [-3.18, 3.25, 16.78], [-1.29, 2.79, 17.72], [-3.81, 5.03, 17.72], [-2.51, 1.24, 18.63], [-5.02, 1.36, 18.63], [-2.53, 3.97, 19.1], [-0.01, 3.85, 19.1], [-3.75, 2.42, 20.01], [-1.23, 0.18, 20.01], [-4.37, 0.63, 20.92], [-1.87, 1.95, 20.98], [-1.86, 4.56, 21.78], [-4.4, 3.26, 21.75], [-1.23, 2.82, 22.72], [-3.76, 5.0, 22.67], [-10.07, 1.3, 23.64], [-2.51, 1.32, 23.63], [-5.03, 3.99, 24.08], [-2.52, 3.85, 24.17], [-3.87, 2.37, 25.03], [-1.32, 0.29, 24.93], [-2.83, 0.99, 26.16], [-0.4, 1.63, 26.14], [-5.5, 4.41, 6.77], [-8.02, 3.42, 6.77], [-6.38, 2.94, 7.78], [-8.9, 4.88, 7.78], [-7.59, 1.2, 8.59], [-0.03, 1.41, 8.59], [-7.52, 3.92, 9.2], [-5.0, 3.9, 9.2], [-8.8, 2.38, 10.03], [-6.28, 0.23, 10.03], [-9.44, 0.66, 10.98], [-6.92, 1.95, 10.98], [-6.9, 4.57, 11.79], [-9.42, 3.25, 11.79], [-6.27, 2.79, 12.73], [-8.79, 5.03, 12.73], [-5.05, 1.24, 13.65], [-7.57, 1.36, 13.65], [-10.06, 3.97, 14.12], [-7.54, 3.85, 14.12], [-8.84, 2.42, 15.03], [-6.33, 0.18, 15.03], [-8.22, 0.64, 15.96], [-5.7, 1.96, 15.96], [-5.7, 4.57, 16.78], [-8.22, 3.25, 16.78], [-6.33, 2.79, 17.72], [-8.84, 5.03, 17.72], [-7.54, 1.24, 18.63], [-10.06, 1.36, 18.63], [-7.57, 3.97, 19.1], [-5.05, 3.85, 19.1], [-8.79, 2.42, 20.01], [-6.27, 0.18, 20.01], [-9.43, 0.66, 20.97], [-6.91, 1.95, 20.96], [-6.92, 4.55, 21.75], [-9.45, 3.27, 21.78], [-6.28, 2.79, 22.72], [-8.79, 5.01, 22.72], [-5.0, 1.25, 23.51], [-7.56, 1.32, 23.61], [-0.02, 4.0, 24.18], [-7.57, 3.83, 24.09], [-8.82, 2.37, 25.1], [-6.3, 0.23, 24.94], [-7.93, 0.86, 26.07], [-5.61, 1.9, 25.78], [-0.76, 4.96, 45.05], [-0.71, 2.45, 45.07], [-2.89, 3.66, 45.01], [-7.95, 3.7, 45.06], [-1.39, 3.69, 44.5], [-9.82, 1.09, 43.89], [-4.43, 3.7, 43.77], [-7.76, 3.7, 43.6], [-1.3, 3.67, 42.97], [-6.27, 3.69, 43.1], [-8.38, 2.43, 42.88], [-8.37, 4.97, 42.89], [-3.63, 2.35, 42.34], [-3.61, 5.06, 42.36], [-5.72, 1.08, 42.31], [-0.85, 1.07, 42.1], [-4.32, 1.09, 41.75], [-2.39, 3.7, 41.2], [-7.51, 1.09, 41.33], [-0.56, 1.09, 40.63], [-4.08, 1.08, 40.27], [-9.2, 1.08, 40.18], [-1.25, 5.06, 40.0], [-1.23, 2.35, 40.02], [-6.56, 4.96, 39.79], [-6.55, 2.43, 39.8], [-8.65, 3.69, 39.68], [-3.69, 3.69, 39.52], [-7.23, 3.69, 39.17], [-5.35, 1.09, 38.6], [-0.31, 3.7, 38.6], [-3.46, 3.69, 38.03], [-7.0, 3.68, 37.68], [-2.04, 3.67, 37.52], [-4.14, 2.43, 37.42], [-4.16, 4.95, 37.42], [-9.47, 2.36, 37.13], [-9.43, 5.05, 37.14], [-1.49, 1.08, 37.05], [-6.6, 1.09, 36.88], [-0.07, 1.08, 36.53], [-8.26, 3.69, 35.96], [-3.22, 1.09, 35.96], [-6.38, 1.08, 35.39], [-9.92, 1.07, 35.04], [-4.95, 1.07, 34.88], [-7.05, 5.03, 34.79], [-7.07, 2.34, 34.79], [-2.31, 4.96, 34.49], [-2.27, 2.44, 34.5], [-4.4, 3.69, 34.41], [-9.51, 3.69, 34.24], [-2.98, 3.69, 33.89], [-1.1, 1.09, 33.32], [-6.13, 3.7, 33.32], [-9.29, 3.69, 32.75], [-2.78, 3.7, 32.41], [-7.87, 3.7, 32.21], [-9.96, 2.42, 32.14], [-9.97, 4.95, 32.11], [-5.32, 2.32, 31.65], [-5.25, 5.01, 31.8], [-7.39, 1.09, 32.28], [-2.39, 1.19, 31.69], [-6.14, 1.01, 31.43], [-3.89, 3.53, 30.64], [-8.92, 1.09, 30.67], [-2.1, 0.86, 30.25], [-6.7, 0.86, 30.01], [-0.74, 1.32, 29.67], [-2.24, 4.6, 29.93], [-3.07, 1.81, 29.42], [-8.6, 4.99, 28.77], [-8.58, 2.48, 28.95], [-0.54, 3.78, 27.95], [-4.58, 4.62, 28.97], [-9.1, 3.69, 28.13], [-7.04, 1.13, 27.93], [-1.81, 2.14, 27.7], [-4.92, 3.78, 27.76], [-8.45, 3.51, 26.74], [-3.64, 3.42, 26.92], [-5.61, 2.54, 28.31], [-5.84, 4.65, 26.87]], "relaxed_positions_A": [[-0.46, 4.41, 6.77], [-2.98, 3.42, 6.77], [-1.35, 2.94, 7.78], [-3.86, 4.88, 7.78], [-2.55, 1.2, 8.59], [-5.07, 1.41, 8.59], [-2.48, 3.92, 9.2], [-10.04, 3.9, 9.2], [-3.77, 2.38, 10.03], [-1.25, 0.23, 10.03], [-4.4, 0.66, 10.98], [-1.88, 1.95, 10.98], [-1.86, 4.57, 11.79], [-4.38, 3.25, 11.79], [-1.23, 2.79, 12.73], [-3.75, 5.03, 12.73], [-0.01, 1.24, 13.65], [-2.53, 1.36, 13.65], [-5.02, 3.97, 14.12], [-2.51, 3.85, 14.12], [-3.81, 2.42, 15.03], [-1.29, 0.18, 15.03], [-3.18, 0.64, 15.96], [-0.66, 1.96, 15.96], [-0.66, 4.57, 16.78], [-3.18, 3.25, 16.78], [-1.29, 2.79, 17.72], [-3.81, 5.03, 17.72], [-2.51, 1.24, 18.63], [-5.02, 1.36, 18.63], [-2.53, 3.97, 19.1], [-0.01, 3.85, 19.1], [-3.75, 2.42, 20.01], [-1.23, 0.18, 20.01], [-4.36, 0.63, 20.92], [-1.86, 1.96, 20.97], [-1.85, 4.57, 21.79], [-4.38, 3.25, 21.75], [-1.23, 2.82, 22.72], [-3.75, 5.0, 22.67], [-10.07, 1.3, 23.63], [-2.51, 1.32, 23.63], [-5.02, 3.99, 24.07], [-2.52, 3.85, 24.17], [-3.87, 2.37, 25.03], [-1.31, 0.29, 24.93], [-2.84, 0.98, 26.16], [-0.42, 1.67, 26.11], [-5.5, 4.41, 6.77], [-8.02, 3.42, 6.77], [-6.38, 2.94, 7.78], [-8.9, 4.88, 7.78], [-7.59, 1.2, 8.59], [-0.03, 1.41, 8.59], [-7.52, 3.92, 9.2], [-5.0, 3.9, 9.2], [-8.8, 2.38, 10.03], [-6.28, 0.23, 10.03], [-9.44, 0.66, 10.98], [-6.92, 1.95, 10.98], [-6.9, 4.57, 11.79], [-9.42, 3.25, 11.79], [-6.27, 2.79, 12.73], [-8.79, 5.03, 12.73], [-5.05, 1.24, 13.65], [-7.57, 1.36, 13.65], [-10.06, 3.97, 14.12], [-7.54, 3.85, 14.12], [-8.84, 2.42, 15.03], [-6.33, 0.18, 15.03], [-8.22, 0.64, 15.96], [-5.7, 1.96, 15.96], [-5.7, 4.57, 16.78], [-8.22, 3.25, 16.78], [-6.33, 2.79, 17.72], [-8.84, 5.03, 17.72], [-7.54, 1.24, 18.63], [-10.06, 1.36, 18.63], [-7.57, 3.97, 19.1], [-5.05, 3.85, 19.1], [-8.79, 2.42, 20.01], [-6.27, 0.18, 20.01], [-9.42, 0.65, 20.96], [-6.9, 1.96, 20.95], [-6.91, 4.56, 21.76], [-9.44, 3.26, 21.78], [-6.28, 2.79, 22.72], [-8.79, 5.01, 22.72], [-4.99, 1.25, 23.51], [-7.56, 1.32, 23.59], [-0.01, 4.01, 24.17], [-7.56, 3.83, 24.08], [-8.81, 2.38, 25.08], [-6.31, 0.23, 24.94], [-7.95, 0.85, 26.06], [-5.63, 1.91, 25.77], [-0.76, 4.96, 45.03], [-0.71, 2.45, 45.05], [-2.89, 3.65, 44.99], [-7.95, 3.69, 45.03], [-1.39, 3.68, 44.48], [-9.81, 1.08, 43.87], [-4.43, 3.69, 43.75], [-7.75, 3.69, 43.58], [-1.3, 3.67, 42.95], [-6.27, 3.68, 43.08], [-8.38, 2.42, 42.86], [-8.37, 4.97, 42.87], [-3.62, 2.34, 42.32], [-3.6, 5.05, 42.34], [-5.72, 1.07, 42.29], [-0.84, 1.06, 42.08], [-4.31, 1.08, 41.73], [-2.38, 3.7, 41.18], [-7.51, 1.09, 41.31], [-0.56, 1.08, 40.61], [-4.07, 1.07, 40.25], [-9.19, 1.08, 40.16], [-1.24, 5.05, 39.98], [-1.23, 2.34, 40.0], [-6.56, 4.95, 39.76], [-6.54, 2.42, 39.77], [-8.65, 3.68, 39.66], [-3.69, 3.69, 39.49], [-7.22, 3.69, 39.14], [-5.34, 1.08, 38.57], [-0.3, 3.69, 38.58], [-3.46, 3.68, 38.0], [-7.0, 3.67, 37.65], [-2.04, 3.67, 37.49], [-4.14, 2.42, 37.4], [-4.16, 4.94, 37.4], [-9.47, 2.35, 37.1], [-9.43, 5.04, 37.12], [-1.48, 1.08, 37.02], [-6.6, 1.08, 36.86], [-0.06, 1.08, 36.51], [-8.26, 3.69, 35.94], [-3.22, 1.08, 35.94], [-6.37, 1.08, 35.37], [-9.91, 1.07, 35.02], [-4.95, 1.06, 34.86], [-7.05, 5.03, 34.76], [-7.07, 2.33, 34.76], [-2.31, 4.96, 34.47], [-2.27, 2.44, 34.48], [-4.4, 3.68, 34.39], [-9.51, 3.69, 34.22], [-2.98, 3.69, 33.87], [-1.1, 1.08, 33.3], [-6.13, 3.69, 33.3], [-9.29, 3.68, 32.73], [-2.78, 3.69, 32.39], [-7.86, 3.69, 32.19], [-9.96, 2.42, 32.11], [-9.97, 4.94, 32.09], [-5.32, 2.31, 31.65], [-5.26, 5.01, 31.78], [-7.4, 1.08, 32.25], [-2.39, 1.18, 31.67], [-6.14, 1.0, 31.4], [-3.89, 3.51, 30.63], [-8.93, 1.09, 30.65], [-2.11, 0.84, 30.23], [-6.69, 0.87, 29.99], [-0.74, 1.3, 29.64], [-2.23, 4.58, 29.92], [-3.07, 1.8, 29.4], [-8.6, 5.0, 28.76], [-8.59, 2.49, 28.94], [-0.55, 3.8, 27.92], [-4.57, 4.63, 28.96], [-9.1, 3.7, 28.11], [-7.04, 1.15, 27.91], [-1.81, 2.15, 27.7], [-4.92, 3.79, 27.76], [-8.44, 3.51, 26.73], [-3.64, 3.42, 26.91], [-5.61, 2.56, 28.3], [-5.84, 4.66, 26.86]], "largest_force_eV_per_A": 0.059}, "notes_on_the_results": {"warnings": ["The joined cell has rearranged, moving an atom of In in InPO₄ by 1.6 Å, and another search could end elsewhere.", "Alone, the slab of HfO₂ has rearranged, moving an atom of O by 2.1 Å. Its bare levels are that slab's, and the work is measured against it.", "Alone, the slab of InPO₄ has rearranged, moving an atom of O by 1.6 Å. Its bare levels are that slab's, and the work is measured against it.", "The method joins the film to the table's slab again only where under 0.5 J/m² of work is left, so this joined cell is the search's own, and may not be the lowest. A lower one would have a higher work, and could have another line-up and dipole.", "The comparison with measurements had each search's own bare slabs and joined cell, so it doesn't test a work that is found this way."]}, "run_times": ["structure search with the learned potential PET-MAD and D3 (180 atoms): 640 s on 16 vCPUs (AMD EPYC).", "r²SCAN+rVV10 potentials and edges of a bulk crystal in our DFT code, 2 runs (12 to 24 atoms): 8 to 12 s each on 16 vCPUs (AMD EPYC, Intel Xeon).", "HSE06 band edges of a bulk crystal in our DFT code (24 atoms): 25 s on 60 vCPUs (AMD EPYC).", "HSE06 band edges of a bulk crystal in our DFT code (12 atoms): 18 s on 16 vCPUs (AMD EPYC).", "r²SCAN+rVV10 relaxation of a slab in our DFT code, 3 runs (84 to 180 atoms): 103 to 577 s each on 16 vCPUs (AMD EPYC, Intel Xeon).", "r²SCAN+rVV10 single point of a slab in our DFT code, 3 runs (84 to 180 atoms): 20 to 181 s each on 16 vCPUs (AMD EPYC, Intel Xeon).", "r²SCAN+rVV10 single point of the table's slab in our DFT code (96 atoms): 58 s on 16 vCPUs (AMD EPYC).", "HSE06 band edges of HfO₂, at listed points and over the zone, in our DFT code (24 atoms): 34 s on 16 vCPUs (AMD EPYC).", "HSE06 band edges of InPO₄, at listed points and over the zone, in our DFT code (12 atoms): 13 s on 16 vCPUs (AMD EPYC)."]}